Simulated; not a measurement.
{"property": "segregation of a dopant, solute or vacancy to a planar fault", "host": "Al3Sc", "host_structure": "L1₂", "fault": "coherent twin boundary on (1 1 1)", "guest": "Mn on a site of Al", "series": ["Guests on sites of Al at the coherent twin boundary on (1 1 1) in L1₂ Al3Sc"], "definition": "A segregation energy is that of the cell with the guest at a site, less that with it at the reference, 7.1 Å from the fault's middle. A negative one means that the fault binds the guest. The crystal is mirrored across the boundary.", "method": "r²SCAN, with plane waves and PAW, in a fixed periodic cell of 168 sites, in which the faults lie 16 Å apart and the guest 10.0 Å from its images. The learned potential PET-MAD, which knows no charge, relaxed 12 starts, with the guest or its neighbours pushed off each site. r²SCAN relaxed every atom, from each ideal site, keeping each start's symmetry. The plane waves faded out smoothly about a cutoff of 480 eV, with Gaussian smearing of 0.2 eV, and energies are taken to zero width. It was relaxed on 3×3×1 k-points, and its energy is on 7×7×2. The DFT code's search for lower electronic states ran on each final structure, on the coarser mesh, and included magnetic ones. PBEsol and RPBE repeated the main sites as single points on r²SCAN's structures, at 360 and 360 eV. The structures were scaled by 0.996 for PBEsol and 1.013 for RPBE, which brings the pure host to that functional's own volume. There is no spin–orbit coupling, and no vibration or temperature. Neighbours are listed out to 3.53 Å, or to 1.22 times the nearest one's distance if that is more.", "known_errors": "These segregation energies haven't been checked against measurements. Wider or longer cells, or denser k-meshes, moved the energies of ten substitutional solutes in nonmagnetic elemental metals by 0.005 eV (5%) on average, and at most by 0.02. Larger cells weren't tried in compounds. A search with three times the starts and no symmetry changed one of 13 cases drawn at random, none of them an interstitial, by over 0.01 eV. That was Ni in TiN, by 0.06, which can leave its site in several directions. A metal's expansion is an estimate, corrected by the finer mesh's stress and a guessed stiffness, and can differ by 0.05 Å from its relaxed structure's.", "doubts": ["Some of these results are doubtful; see the notes after them."], "segregation_energy_on_the_site_nearest_the_fault's_middle_eV": {"r2SCAN": -0.05, "PBEsol": -0.09, "RPBE": -0.048}, "agreement": "The methods agree on the sign. They span 0.042, or 67% of their mean size.", "sites": [{"height_ang": 0.0, "segregation_energy_eV": {"r2SCAN": -0.05, "PBEsol": -0.09, "RPBE": -0.048}, "r2SCAN": {"without_the_guest": {"neighbours_ang": "2 Al at 2.747, 4 Al at 2.855, 2 Sc at 2.891, 2 Sc at 2.914, 2 Al at 3.032", "bader_charge_e": -0.5}, "neighbours_ang": "2 Al at 2.739, 4 Al at 2.829, 2 Al at 2.887, 2 Sc at 2.909, 2 Sc at 2.946", "move_off_the_site_ang": 0.1, "bader_charge_e": -0.43, "moment_muB": 3.63, "segregation_on_the_coarser_mesh_eV": -0.052}}, {"height_ang": -2.34, "segregation_energy_eV": {"r2SCAN": -0.011, "PBEsol": -0.02, "RPBE": -0.01}, "r2SCAN": {"without_the_guest": {"neighbours_ang": "2 Al at 2.855, 2 Sc at 2.878, 2 Al at 2.885, 4 Al at 2.890, 2 Sc at 2.890", "bader_charge_e": -0.38}, "neighbours_ang": "2 Al at 2.788, 2 Al at 2.825, 4 Al at 2.839, 1 Sc at 2.912, 3 Sc at 2.939", "move_off_the_site_ang": 0.02, "bader_charge_e": -0.36, "moment_muB": 3.64, "segregation_on_the_coarser_mesh_eV": -0.009}}, {"height_ang": -4.7, "segregation_energy_eV": {"r2SCAN": 0.007}, "r2SCAN": {"without_the_guest": {"neighbours_ang": "4 Al at 2.887, 4 Al at 2.890, 3 Sc at 2.891, 1 Sc at 2.898", "bader_charge_e": -0.42}, "neighbours_ang": "4 Al at 2.828, 4 Al at 2.832, 3 Sc at 2.939, 1 Sc at 2.949", "move_off_the_site_ang": 0.0, "bader_charge_e": -0.37, "moment_muB": 3.66, "segregation_on_the_coarser_mesh_eV": 0.0}}, {"height_ang": -7.06, "role": "the reference", "stands_at_eV": 0.0, "r2SCAN": {"without_the_guest": {"neighbours_ang": "3 Sc at 2.889, 8 Al at 2.890, 1 Sc at 2.896", "bader_charge_e": -0.42}, "neighbours_ang": "8 Al at 2.831, 1 Sc at 2.933, 2 Sc at 2.938, 1 Sc at 2.946", "move_off_the_site_ang": 0.0, "bader_charge_e": -0.37, "moment_muB": 3.66}}], "change_in_the_fault's_energy_for_each_percent_of_those_sites_mJ_per_m2": {"about": "It's an estimate for dilute guests spread at random, with no segregation. One part sums the energies on the 3 atomic planes of Al nearest the fault, and is uncertain by about 0.3, from the reference alone. The other is from the fault's own stress, as each per cent changes the lattice by +0.012%, taken as alike along all axes.", "r2SCAN": -1.4, "its_parts": {"from_the_sites": -1.2, "from_the_lattice": -0.2}}, "relaxation_volume_at_the_reference_from_the_cell's_pressure_r2SCAN_ang3": 0.8, "clean_fault_r2SCAN": {"energy_mJ_per_m2": 72.7, "expansion_along_the_normal_ang": -0.05, "volume_for_each_site_ang3": 17.02}, "perfect_crystal_r2SCAN": {"space_group": "Pm-3m (221)", "unstrained_cell_to_which_the_indices_refer": {"a_ang": 4.087, "b_ang": 4.087, "c_ang": 4.087, "alpha": 90.0, "beta": 90.0, "gamma": 90.0}, "bulk_modulus_at_fixed_shape_and_sites_GPa": 94}, "structures_r2SCAN": {"about": "The atoms are those nearest the guest, in Å from it, with z along the fault's normal.", "cell_ang": [[8.669, -5.005, 0.0], [0.0, 10.01, 0.0], [0.0, 0.0, 32.951]], "at_a_height_of_0.0_ang": ["Mn 0.000 0.000 0.000", "Al -1.403 2.352 0.000", "Al -2.739 0.038 0.000", "Al -1.431 -0.811 -2.302", "Al -1.431 -0.811 2.302", "Al -0.013 1.644 -2.302", "Al -0.013 1.644 2.302", "Al 1.408 -2.520 0.000", "Al 2.886 0.040 0.000", "Sc 1.446 -0.835 -2.383", "Sc 1.446 -0.835 2.383", "Sc -1.490 -2.541 0.000", "Sc 1.456 2.561 0.000", "Al -0.019 -3.326 -2.346", "Al -0.019 -3.326 2.346", "Al 2.871 1.680 -2.346", "Al 2.871 1.680 2.346", "Al -2.893 1.670 -2.345", "Al -2.893 1.670 2.345", "Al 0.065 -4.944 0.000", "Al 4.314 2.416 0.000", "Al 2.880 -3.326 -2.341", "Al 4.320 -0.831 -2.341", "Al 4.320 -0.831 2.341", "Al 2.880 -3.326 2.341", "Al -0.024 -1.662 -4.701", "Al -0.024 -1.662 4.701", "Sc -4.318 2.493 0.000", "Al 1.427 0.852 -4.701", "Al 1.427 0.852 4.701"], "at_the_reference": ["Mn 0.000 0.000 0.000", "Al -1.413 -2.452 0.001", "Al -2.830 0.002 0.001", "Al 2.831 0.000 0.002", "Al 1.417 -0.818 -2.310", "Al 1.416 2.451 0.002", "Al 0.000 1.636 -2.310", "Al 0.005 -1.634 2.313", "Al -1.413 0.821 2.313", "Sc -1.466 -0.846 -2.396", "Sc 1.470 -2.543 -0.001", "Sc -1.467 2.545 -0.001", "Sc 1.470 0.849 2.408", "Al 0.002 -3.333 -2.357", "Al -2.886 1.669 -2.357", "Al 2.889 1.668 -2.358", "Al 2.887 -1.668 2.361", "Al -0.001 3.334 2.361", "Al -2.888 -1.667 2.361", "Al 1.445 -0.837 4.714", "Sc 4.334 -0.832 -2.354", "Al -0.002 1.670 4.714", "Sc 1.446 4.169 -2.354", "Sc -4.333 -2.502 0.000", "Al -4.333 2.502 0.002", "Al 1.446 -4.164 2.368", "Al 0.005 -1.668 -4.718", "Al 0.000 -5.004 0.002", "Al -2.883 3.334 2.368", "Al -1.442 0.838 -4.718"]}, "notes_on_the_results": {"doubts": ["In PBEsol the largest moments at the main sites are 2.9, 2.76 and 2.87 μB, unlike r²SCAN's, so its energies are of another magnetic state."]}, "run_times": ["r²SCAN relaxation of the perfect crystal, in the DFT code (4 atoms): 14 s on 8 vCPUs (AMD EPYC).", "a search of a boundary's structures on the learned potential PET-MAD (56 atoms): 54 s on 16 vCPUs (AMD EPYC).", "r²SCAN relaxation of a fault, with single points of it and of the perfect crystal, in the DFT code (56 atoms): 358 s on 16 vCPUs (AMD EPYC).", "a search of a guest's sites and forms on the learned potential PET-MAD (168 atoms): 78 s on 16 vCPUs (AMD EPYC).", "r²SCAN runs of the wide cell without a guest, in the DFT code, 2 runs (168 atoms): 84 to 114 s each on 16 vCPUs (AMD EPYC, AMD EPYC 9755).", "r²SCAN relaxation and single point of a guest at one site, in the DFT code, 4 runs (168 atoms): 820 to 1,592 s each on 32 vCPUs (AMD EPYC 9755, Intel Xeon).", "PBEsol search for the perfect crystal's volume, in the DFT code (4 atoms): 5 s on 8 vCPUs (AMD EPYC).", "PBEsol single points on r²SCAN's structures, in the DFT code, 3 runs (168 atoms): 456 to 735 s each on 16 vCPUs (AMD EPYC, Intel Xeon 6975P-C).", "RPBE search for the perfect crystal's volume, in the DFT code (4 atoms): 6 s on 8 vCPUs (AMD EPYC).", "RPBE single points on r²SCAN's structures, in the DFT code, 3 runs (168 atoms): 599 to 734 s each on 16 vCPUs (Intel Xeon 6975P-C)."]}